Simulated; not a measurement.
{"material": "amorphous Si₇₉Al₂₁ oxynitride with 33% N", "family": "silicate, aluminate and oxynitride glasses", "design": {"Al": 21, "Mg": 0, "Sr": 0, "La": 0, "Y": 0, "Sc": 0, "Ta": 0, "Ti": 0, "nitrogen": 33}, "nominal_atomic_percent": {"Si": 30.08, "Al": 8.0, "O": 41.49, "N": 20.44}, "method": "One small cell of this glass, which a learned potential quenched from the melt. r²SCAN in the DFT code relaxed the atoms without spin, in a cell whose volume the potential had set, and HSE06 was run on the result. A gap lies between a cell's highest filled and lowest empty levels at Γ, so tail and defect states count. The formation energy is from the elements' crystals and O₂ and N₂ molecules, with no correction. The quench is many orders of magnitude faster than any real melt's, and the glass has no hydrogen or pores, so a deposited film may be denser or lighter. This composition may crystallise, unmix or lose nitrogen when it is really melted.", "check_against_measurements": "None of these values has been checked against measurements.", "atoms_in_the_cell": {"Al": 6, "N": 16, "O": 33, "Si": 24}, "shows_crystalline_order": false, "formation_energy_ev_per_atom": -2.223, "r2scan_gap_ev": 3.893, "hse06_gap_ev": 4.864, "relaxation": {"converged": true, "steps": 5, "energy_change_ev": -0.112, "largest_force_left_ev_per_angstrom": 0.057}, "structure_from_the_learned_potential": {"cubic_cell_side_angstrom": 10.001, "positions_angstrom": {"Al": [[7.295, 7.939, 4.805], [8.288, 4.522, 8.568], [3.827, 7.725, 6.893], [7.931, 0.918, 5.232], [6.807, 8.959, 7.552], [9.964, 7.842, 2.865]], "N": [[1.355, 8.787, 3.525], [9.514, 7.992, 1.115], [6.319, 6.48, 4.259], [2.474, 3.985, 2.193], [1.107, 4.261, 4.834], [4.156, 2.687, 0.512], [4.472, 6.111, 7.437], [6.762, 9.624, 4.709], [3.912, 9.718, 4.042], [1.903, 1.711, 3.729], [4.631, 1.508, 5.57], [2.996, 7.905, 8.562], [4.371, 9.459, 0.667], [8.537, 5.123, 0.34], [8.964, 0.452, 9.608], [4.59, 2.66, 3.381]], "O": [[9.31, 6.786, 8.633], [2.886, 7.771, 5.504], [9.973, 0.449, 2.109], [7.069, 5.206, 7.584], [4.781, 6.771, 0.151], [0.983, 5.877, 0.708], [0.064, 9.016, 7.478], [0.109, 3.77, 2.166], [0.296, 6.566, 6.263], [2.557, 3.107, 7.942], [8.117, 2.807, 8.71], [7.908, 7.821, 6.584], [7.926, 0.428, 7.107], [8.521, 4.971, 5.346], [3.605, 0.724, 8.792], [9.547, 0.622, 4.68], [6.291, 1.146, 9.727], [8.715, 7.109, 3.869], [1.52, 9.621, 0.096], [5.412, 4.202, 5.66], [7.912, 2.544, 1.274], [6.535, 8.471, 9.195], [5.201, 8.947, 6.656], [0.003, 4.246, 7.445], [7.76, 4.613, 2.883], [7.137, 2.407, 4.864], [5.093, 3.63, 8.187], [3.773, 7.179, 3.123], [0.865, 3.342, 9.778], [3.132, 4.986, 9.546], [5.026, 5.04, 2.214], [0.409, 1.639, 7.617], [6.113, 7.647, 1.914]], "Si": [[5.567, 2.789, 4.878], [3.774, 6.412, 8.968], [0.076, 4.975, 5.861], [9.457, 7.543, 7.206], [9.998, 9.61, 0.702], [1.309, 4.319, 1.019], [9.395, 0.431, 7.946], [7.801, 1.738, 9.853], [3.014, 9.319, 9.506], [7.775, 5.63, 4.098], [1.467, 3.421, 3.501], [4.695, 1.075, 0.029], [5.537, 8.177, 0.465], [3.733, 3.524, 9.021], [0.72, 0.422, 3.586], [5.56, 4.844, 7.163], [2.947, 8.307, 4.003], [9.53, 6.526, 0.24], [4.162, 3.648, 2.047], [5.273, 6.546, 2.877], [0.97, 3.052, 8.161], [5.182, 9.917, 5.218], [8.506, 4.006, 1.613], [3.591, 1.41, 4.092]]}}, "structure_relaxed_by_dft": {"cubic_cell_side_angstrom": 10.001, "positions_angstrom": {"Al": [[7.304, 7.946, 4.791], [8.262, 4.506, 8.572], [3.801, 7.705, 6.886], [7.935, 0.914, 5.202], [6.778, 8.951, 7.547], [9.978, 7.852, 2.872]], "N": [[1.381, 8.788, 3.509], [9.507, 7.994, 1.124], [6.329, 6.479, 4.233], [2.497, 4.031, 2.201], [1.09, 4.264, 4.815], [4.147, 2.686, 0.512], [4.474, 6.113, 7.459], [6.756, 9.625, 4.721], [3.916, 9.717, 4.064], [1.908, 1.717, 3.71], [4.64, 1.517, 5.562], [2.98, 7.91, 8.562], [4.356, 9.452, 0.661], [8.546, 5.1, 0.335], [8.953, 0.459, 9.617], [4.593, 2.672, 3.391]], "O": [[9.332, 6.791, 8.645], [2.894, 7.713, 5.471], [9.948, 0.44, 2.122], [7.05, 5.202, 7.596], [4.744, 6.778, 0.171], [0.98, 5.904, 0.748], [0.062, 9.023, 7.496], [0.153, 3.754, 2.145], [0.304, 6.566, 6.274], [2.553, 3.113, 7.903], [8.071, 2.792, 8.708], [7.915, 7.822, 6.589], [7.92, 0.429, 7.107], [8.515, 4.979, 5.366], [3.592, 0.737, 8.795], [9.559, 0.59, 4.672], [6.272, 1.152, 9.768], [8.744, 7.108, 3.881], [1.514, 9.649, 0.107], [5.42, 4.212, 5.659], [7.935, 2.528, 1.292], [6.517, 8.47, 9.191], [5.171, 8.939, 6.654], [9.994, 4.245, 7.45], [7.821, 4.609, 2.888], [7.147, 2.414, 4.867], [5.078, 3.636, 8.202], [3.789, 7.177, 3.093], [0.889, 3.342, 9.769], [3.096, 4.976, 9.551], [5.066, 5.036, 2.193], [0.394, 1.64, 7.613], [6.147, 7.651, 1.898]], "Si": [[5.575, 2.794, 4.892], [3.755, 6.417, 8.971], [0.076, 4.975, 5.862], [9.456, 7.545, 7.218], [9.995, 9.616, 0.707], [1.361, 4.341, 0.986], [9.369, 0.435, 7.951], [7.779, 1.737, 9.871], [3.002, 9.323, 9.501], [7.784, 5.629, 4.098], [1.46, 3.433, 3.475], [4.672, 1.067, 0.041], [5.524, 8.173, 0.466], [3.708, 3.512, 9.015], [0.745, 0.414, 3.58], [5.542, 4.835, 7.167], [2.971, 8.299, 3.987], [9.521, 6.521, 0.248], [4.178, 3.654, 2.047], [5.285, 6.553, 2.836], [0.97, 3.052, 8.155], [5.177, 9.923, 5.236], [8.548, 3.984, 1.613], [3.592, 1.415, 4.104]]}}, "run_times": ["a learned potential's quench at 7 K/ps in LAMMPS, 4 melts to a run, 4 runs (399 to 402 atoms): 4,641 to 5,487 s each on 4 vCPUs (AMD EPYC).", "a learned potential's quench of 6 small cells in LAMMPS (79 atoms): 272 s on 4 vCPUs (AMD EPYC).", "r²SCAN relaxation, 6 runs (79 to 81 atoms): 16 to 166 s each on 16 vCPUs (AMD EPYC, Intel Xeon).", "r²SCAN single point, 6 runs (79 to 81 atoms): 7 to 12 s each on 16 vCPUs (AMD EPYC, Intel Xeon).", "HSE06 single point, 6 runs (79 to 81 atoms): 13 to 90 s each on 16 vCPUs (AMD EPYC, Intel Xeon)."]}